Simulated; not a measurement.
{"material": "amorphous Si₇₇Y₂₃ oxynitride with 37% N", "family": "silicate, aluminate and oxynitride glasses", "design": {"Al": 0, "Mg": 0, "Sr": 0, "La": 0, "Y": 23, "Sc": 0, "Ta": 0, "Ti": 0, "nitrogen": 37}, "nominal_atomic_percent": {"Si": 29.72, "Y": 8.88, "O": 38.68, "N": 22.72}, "method": "One small cell of this glass, which a learned potential quenched from the melt. r²SCAN in the DFT code relaxed the atoms without spin, in a cell whose volume the potential had set, and HSE06 was run on the result. A gap lies between a cell's highest filled and lowest empty levels at Γ, so tail and defect states count. The formation energy is from the elements' crystals and O₂ and N₂ molecules, with no correction. The quench is many orders of magnitude faster than any real melt's, and the glass has no hydrogen or pores, so a deposited film may be denser or lighter. This composition may crystallise, unmix or lose nitrogen when it is really melted.", "check_against_measurements": "None of these values has been checked against measurements.", "atoms_in_the_cell": {"N": 19, "O": 32, "Si": 25, "Y": 7}, "shows_crystalline_order": false, "formation_energy_ev_per_atom": -2.308, "r2scan_gap_ev": 3.192, "hse06_gap_ev": 4.103, "relaxation": {"converged": true, "steps": 9, "energy_change_ev": -0.186, "largest_force_left_ev_per_angstrom": 0.044}, "structure_from_the_learned_potential": {"cubic_cell_side_angstrom": 10.241, "positions_angstrom": {"N": [[0.179, 9.681, 4.352], [4.862, 1.199, 3.662], [3.198, 3.985, 1.405], [6.8, 6.093, 4.014], [8.333, 4.724, 2.04], [7.815, 8.466, 4.999], [7.36, 1.665, 8.512], [7.763, 0.446, 3.438], [3.225, 6.314, 2.962], [4.22, 3.913, 3.966], [0.73, 7.278, 8.986], [0.577, 5.998, 1.371], [3.337, 8.626, 8.668], [7.23, 7.524, 2.026], [9.06, 4.253, 9.655], [1.365, 8.65, 6.543], [0.728, 6.697, 4.338], [9.99, 0.386, 1.308], [7.649, 1.809, 0.714]], "O": [[7.032, 3.031, 3.874], [0.549, 3.389, 1.209], [4.722, 4.416, 6.766], [8.619, 8.402, 7.58], [2.316, 1.99, 2.971], [4.845, 0.888, 9.495], [5.592, 5.167, 1.816], [5.22, 8.361, 3.664], [8.911, 0.761, 6.092], [2.11, 0.517, 0.03], [8.692, 7.978, 10.133], [2.315, 3.74, 8.95], [6.698, 9.617, 0.182], [2.562, 8.646, 4.048], [9.345, 2.363, 2.932], [9.189, 6.301, 6.351], [8.066, 3.329, 6.671], [6.161, 7.141, 9.759], [2.8, 0.97, 7.894], [2.826, 6.141, 10.119], [6.67, 6.624, 6.836], [4.021, 6.894, 5.479], [1.814, 8.282, 1.246], [4.696, 4.449, 9.358], [10.055, 1.932, 9.213], [0.828, 4.551, 6.146], [2.551, 6.259, 7.479], [0.085, 9.804, 8.851], [9.082, 4.486, 4.522], [2.861, 2.216, 5.556], [6.46, 1.392, 5.817], [1.411, 4.425, 3.383]], "Si": [[1.494, 7.037, 0.321], [8.741, 9.927, 4.692], [9.682, 4.658, 0.964], [6.559, 0.875, 9.871], [3.853, 7.564, 4.042], [8.644, 1.136, 2.029], [7.73, 1.774, 6.803], [1.108, 8.344, 4.92], [3.308, 0.004, 9.119], [1.473, 6.026, 2.895], [1.828, 3.354, 2.187], [8.463, 3.628, 3.326], [3.251, 4.55, 10.046], [6.774, 7.771, 3.72], [9.599, 8.339, 8.87], [4.184, 4.843, 2.564], [8.544, 2.595, 9.583], [0.421, 0.644, 10.039], [7.983, 7.46, 6.417], [10.08, 5.495, 5.254], [7.126, 8.045, 0.399], [6.424, 1.432, 4.107], [7.011, 5.813, 2.347], [2.077, 7.807, 7.83], [3.699, 2.283, 4.111]], "Y": [[1.171, 0.709, 6.426], [6.564, 4.617, 5.618], [1.625, 10.05, 2.404], [4.215, 2.712, 7.954], [4.858, 6.536, 8.211], [0.549, 4.904, 8.255], [2.968, 4.965, 5.564]]}}, "structure_relaxed_by_dft": {"cubic_cell_side_angstrom": 10.241, "positions_angstrom": {"N": [[0.193, 9.68, 4.352], [4.843, 1.164, 3.64], [3.167, 4.009, 1.419], [6.776, 6.076, 3.995], [8.314, 4.705, 2.02], [7.83, 8.446, 4.996], [7.374, 1.654, 8.5], [7.758, 0.424, 3.433], [3.237, 6.295, 3.038], [4.237, 3.898, 3.972], [0.735, 7.297, 8.993], [0.583, 5.976, 1.351], [3.353, 8.64, 8.674], [7.194, 7.511, 2.007], [9.084, 4.25, 9.643], [1.396, 8.663, 6.539], [0.754, 6.703, 4.344], [10.013, 0.363, 1.341], [7.674, 1.787, 0.702]], "O": [[7.014, 3.013, 3.878], [0.531, 3.367, 1.238], [4.679, 4.446, 6.757], [8.619, 8.372, 7.599], [2.302, 2.008, 2.997], [4.83, 0.906, 9.454], [5.572, 5.178, 1.782], [5.241, 8.375, 3.655], [8.905, 0.72, 6.091], [2.116, 0.498, 0.06], [8.712, 8.062, 10.174], [2.26, 3.782, 8.982], [6.662, 9.626, 0.184], [2.577, 8.657, 4.056], [9.329, 2.351, 2.949], [9.229, 6.3, 6.354], [8.073, 3.3, 6.641], [6.227, 7.151, 9.7], [2.752, 0.969, 7.917], [2.838, 6.171, 10.117], [6.699, 6.592, 6.824], [4.056, 6.955, 5.512], [1.834, 8.256, 1.285], [4.659, 4.444, 9.35], [10.049, 1.911, 9.253], [0.833, 4.553, 6.128], [2.532, 6.28, 7.479], [0.109, 9.803, 8.851], [9.075, 4.496, 4.506], [2.879, 2.179, 5.564], [6.447, 1.369, 5.807], [1.408, 4.445, 3.406]], "Si": [[1.494, 7.039, 0.328], [8.746, 9.91, 4.682], [9.683, 4.633, 0.961], [6.562, 0.878, 9.862], [3.885, 7.593, 4.063], [8.656, 1.123, 2.035], [7.718, 1.757, 6.781], [1.13, 8.344, 4.914], [3.313, 0.012, 9.12], [1.487, 6.039, 2.886], [1.811, 3.365, 2.216], [8.434, 3.619, 3.32], [3.227, 4.574, 10.064], [6.779, 7.754, 3.707], [9.601, 8.352, 8.886], [4.198, 4.829, 2.573], [8.545, 2.593, 9.581], [0.428, 0.627, 10.062], [8.002, 7.439, 6.419], [10.089, 5.489, 5.234], [7.128, 8.066, 0.39], [6.398, 1.398, 4.101], [6.992, 5.804, 2.327], [2.102, 7.825, 7.842], [3.71, 2.27, 4.114]], "Y": [[1.145, 0.681, 6.445], [6.517, 4.603, 5.612], [1.692, 10.058, 2.408], [4.11, 2.753, 7.922], [4.874, 6.515, 8.206], [0.545, 4.987, 8.217], [2.968, 5.06, 5.481]]}}, "run_times": ["a learned potential's quench at 7 K/ps in LAMMPS, 4 melts to a run, 4 runs (399 atoms): 5,971 to 6,051 s each on 4 vCPUs (AMD EPYC).", "a learned potential's quench of 6 small cells in LAMMPS (83 atoms): 308 s on 4 vCPUs (AMD EPYC).", "r²SCAN relaxation, 6 runs (80 to 83 atoms): 28 to 69 s each on 16 vCPUs (AMD EPYC, Intel Xeon).", "r²SCAN single point, 6 runs (80 to 83 atoms): 8 to 12 s each on 16 vCPUs (AMD EPYC).", "HSE06 single point, 6 runs (80 to 83 atoms): 16 to 21 s each on 16 vCPUs (AMD EPYC)."]}